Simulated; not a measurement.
{"formula": "RaVS3", "space_group": "Cmc2_1", "property": "Bader charges", "method": {"name": "r²SCAN, with Bader's analysis of the density", "program": "our DFT code", "known_error": "In our tests on over 100 crystals, our DFT code's and VASP's mean charges of an element differed by 0.01 e in the median, and by about 0.3 e at most, in perchlorates, where our DFT code's match a calculation with all the electrons."}, "notes": ["Sites are numbered by element in the order of the structure's list, and are given only where an element's atoms differ by 0.05 e or more.", "A Bader charge is not an oxidation state: in a salt it's usually smaller, and in an alloy it also counts how the atoms share the space.", "Our own script averages the atoms' charges, and gives any maximum of the density on a bond between two like atoms of a non-metal or metalloid to those atoms.", "The values leave out spin–orbit coupling.", "The remaining notes are on the crystal's structure and ground state.", "Nearly all the compounds of Ra from which the hull is built are copies of like elements' compounds, so a missing competing phase is likelier than usual.", "r²SCAN can choose the wrong magnetic order, or give one to a crystal that really has none."], "caution": "The crystal's structure or ground state is in some doubt; see the notes after the results.", "values": {"mean_charges_e": {"Ra": 1.59, "V": 1.57, "S": -1.05}, "charges_of_unlike_sites_e": {"S1": -1.02, "S2": -1.07}, "mean_basin_volumes_Å3": {"Ra": 30.2, "V": 9.2, "S": 27.4}}, "structure": {"cell": {"a": 6.924, "b": 12.075, "c": 5.818}, "sites": [["Ra", "4a", 0, 0.1658, 0], ["V", "4a", 0, 0.4606, 0.3047], ["S", "4a", 0, 0.3072, 0.4908], ["S", "8b", 0.2286, 0.4356, 1.0075]], "relaxed_in": "r²SCAN", "starting_structure": "a guess, made by putting other elements into another crystal's structure, with its cell estimated from like compounds, by learned potentials and a fit to DFT's volumes"}, "ground_state": {"method": "r²SCAN", "program": "our DFT code", "energy_above_hull_meV_per_atom": 0, "magnetic_order": "ferromagnetic", "kind_of_order_is_decided_in_this_method": false}, "notes_on_the_results": {"notes": ["The remaining notes are on the crystal's structure and ground state.", "The magnetic order is undecided, since the lowest states are too close to rank with confidence.", "The gap depends on the order: in r²SCAN and on the same k-points, another state, with opposed spins and no net moment, has a gap that is 0.05 eV wider.", "Without a U, the gap in r²SCAN of a compound with moments on an open d shell can be several times too narrow."]}, "run_times": {"this_property": ["Our DFT code, r²SCAN single point with Bader charges (10 atoms, 252 k-points, spin-polarised): 54 s on 16 vCPUs (Intel Xeon)."]}}